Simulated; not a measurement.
{"material": "F-43m CdTe(110) on I4/mmm Sr₃Ti₂O₇(001)", "family": "junctions of semiconductors and insulators", "design": {"substrate": "Sr3Ti2O7", "film": "CdTe", "fit": 1}, "method": "One abrupt interface between two stoichiometric slabs in vacuum, at 0 K, with the film strained to the substrate. Indices are on the axes of each space group's standard setting. Each crystal was relaxed beforehand in r²SCAN+rVV10 in VASP. The learned potential PET-MAD ranked its faces and endings, and with D3 chose the arrangement, and but for magnetic metals and some other magnets set the film's thinning and inner displacements and each slab's far face, which DFT holds as they are. r²SCAN+rVV10 in our DFT code (PAW, 480 eV, dipole correction) relaxed up to 6 Å on each side of the interface, and the same atoms of each slab alone, for up to three pairs of endings. The values are those of the pair with the highest work of separation less the cost of its two cuts, which is the potential's less what the bare slabs gain in DFT. Band edges are those of the unstrained bulk crystals in HSE06, plus any spin–orbit shift from r²SCAN in VASP, lined up by the atoms' potentials in each slab's middle, and followed to the interface along any field there.", "check_against_measurements": {"summary": "The valence offsets were compared with published measurements on 103 pairs, whatever face was measured, and the conduction offsets on 40, many of them derived from measured gaps. They were 0.91 and 0.93 eV off (root mean square). Half of the valence offsets were within 0.38 eV, but 19 missed by over 1 eV, and the worst by 3.9 eV. Sorted afterwards, those with a face that is said to be made neutral by a partly filled plane, or with a warning of a field, did no better than predicting no change, and those with a gap of over 6 eV were about 1.2 eV off. The work and the dipole are unchecked. About a fifth of the library was added after this comparison: most of its magnets, ordered alloys and semimetals, every crystal of over 24 atoms, and those with Pr, Nd or a noble gas.", "properties": {"valence offset": {"bar": "missed, with a mean error in a change of 0.92 eV, against a bar of 0.35 and 1.76 for predicting no change", "least_change_taken_as_resolved": "0.95 eV"}, "conduction offset": {"bar": "missed, with a mean error in a change of 0.70 eV, against a bar of 0.35 and 1.42 for predicting no change", "least_change_taken_as_resolved": "0.95 eV"}}}, "known_limit": "Our DFT code often warns that a k-mesh, which is shifted off Γ, lacks the crystal's symmetry. For 107 bulk crystals with that warning, the HSE06 gaps were within 0.1 eV of VASP's. Its effect on the slabs is untested.", "warnings": ["Nothing tests how far the two crystals would react in time, or whether this interface could be grown. Other faces, endings or oxygen contents can give very different values."], "substrate": {"formula": "Sr3Ti2O7", "space_group": "I4/mmm", "lattice_lengths_A": [3.896, 3.896, 20.329], "face": "(001)", "cells_in_the_ending": 1, "outer_planes_before_relaxing": "SrO, TiO₂ at 2.0 Å", "on_the_relaxed_bare_face": "each element's outermost atom lies at a depth of 0.0 Å for O, 0.2 Å for Sr and 1.9 Å for Ti", "hse06_gap_eV": 3.45, "r2scan_rvv10_gap_without_spin_orbit_coupling_eV": 2.35, "spin_orbit_coupling_included": true, "bare_ionisation_energy_eV": 4.75, "bare_electron_affinity_eV": 1.3}, "film": {"formula": "CdTe", "space_group": "F-43m", "lattice_lengths_A": [6.527, 6.527, 6.527], "face": "(110)", "cells_in_the_ending": 1, "outer_planes_before_relaxing": "CdTe, CdTe at 2.3 Å", "on_the_relaxed_bare_face": "each element's outermost atom lies at a depth of 0.0 Å for Te and 0.8 Å for Cd", "note": "The lattice lengths are the unstrained crystal's, and the bare levels the strained film's.", "hse06_gap_eV": 1.29, "r2scan_rvv10_gap_without_spin_orbit_coupling_eV": 1.17, "spin_orbit_coupling_included": true, "bare_ionisation_energy_eV": 5.44, "bare_electron_affinity_eV": 4.15}, "fit": "3 cells of CdTe(110) on 6 of Sr₃Ti₂O₇(001), with [1-1-2] along [010], in 91.1 Å² and 204 atoms; the film is strained by +3.4% and −2.5% in the plane and +0.0% along its normal", "values": {"valence_offset_eV": 1.46, "conduction_offset_eV": -0.7, "work_of_separation_J_per_m2": 0.4, "shortest_distance_across_A": 2.2, "interface_dipole_eV": 2.15, "alignment": "straddling (type I), with the lower conduction edge in CdTe and the higher valence edge in CdTe"}, "standard_errors": {}, "definitions": {"valence_offset_eV": "The film's valence edge less the substrate's.", "conduction_offset_eV": "The film's conduction edge less the substrate's.", "work_of_separation_J_per_m2": "The energy to part the interface into two relaxed slabs, with the film still strained.", "shortest_distance_across_A": "The shortest distance between an atom of the substrate and one of the film.", "interface_dipole_eV": "How far joining raises the film's levels against the substrate's, from where a common vacuum level puts them."}, "search": ["the learned potential PET-MAD, with D3's dispersion, relaxed 32 placings, and has a work of separation of 0.44 J/m² for this one", "Sr₃Ti₂O₇ ends, before relaxing and in one cell of its face, in SrO, TiO₂ at 2.0 Å", "CdTe ends, before relaxing and in one cell of its face, in CdTe, CdTe at 2.3 Å"], "other_endings": [], "bonding": "shortest distance across 2.20 Å (Cd–O, the film's atom first); contacts within 1.17 times their covalent radii and 0.7 Å of both atoms' shortest: Cd–O 2.2 per nm² at 2.20–2.27 Å, Te–Sr 4.4 per nm² at 3.25–3.86 Å", "structure": {"cell_A": [[7.792, 0.0, 0.0], [0.0, 11.688, 0.0], [0.0, 0.0, 56.0]], "symbols": "O Sr Ti O O Sr O O O Ti Sr O O Sr Ti O O Sr O O O Ti Sr O O Sr Ti O O Sr O O O Ti Sr O O Sr Ti O O Sr O O O Ti Sr O O Sr Ti O O Sr O O O Ti Sr O O Sr Ti O O Sr O O O Ti Sr O O Sr Ti O O Sr O O O Ti Sr O O Sr Ti O O Sr O O O Ti Sr O O Sr Ti O O Sr O O O Ti Sr O O Sr Ti O O Sr O O O Ti Sr O O Sr Ti O O Sr O O O Ti Sr O O Sr Ti O O Sr O O O Ti Sr O Cd Te Cd Te Cd Te Cd Te Cd Te Cd Te Cd Te Cd Te Cd Te Cd Te Cd Te Cd Te Cd Te Cd Te Cd Te Cd Te Cd Te Cd Te Cd Te Cd Te Cd Te Cd Te Cd Te Cd Te Cd Te Cd Te Cd Te Cd Te Cd Te Cd Te", "substrate_atoms": 144, "positions_from_the_learned_potential_A": [[3.89, 3.89, 7.21], [1.96, 1.95, 7.41], [0.01, 0.0, 9.12], [3.89, 1.95, 9.16], [1.95, 3.89, 9.16], [1.95, 1.95, 11.14], [7.79, 11.69, 11.13], [0.0, 1.95, 13.07], [1.95, 0.0, 13.07], [0.0, 0.0, 13.09], [1.95, 1.95, 14.86], [0.0, 0.0, 15.05], [1.95, 1.95, 17.34], [0.0, 0.0, 17.53], [1.95, 1.95, 19.3], [1.95, 3.9, 19.32], [3.9, 1.95, 19.32], [7.79, 0.02, 21.26], [1.97, 2.0, 21.25], [1.94, 11.68, 23.14], [7.78, 1.98, 23.11], [1.94, 1.97, 23.27], [7.75, 0.07, 24.99], [1.81, 1.82, 25.09], [3.89, 7.79, 7.21], [1.96, 5.85, 7.41], [0.01, 3.9, 9.12], [3.89, 5.84, 9.16], [1.95, 7.79, 9.16], [1.95, 5.85, 11.14], [7.79, 3.89, 11.13], [0.0, 5.84, 13.07], [1.95, 3.9, 13.07], [0.0, 3.9, 13.09], [1.95, 5.84, 14.86], [0.0, 3.9, 15.05], [1.95, 5.84, 17.34], [0.0, 3.9, 17.53], [1.95, 5.84, 19.3], [1.95, 7.79, 19.32], [3.9, 5.84, 19.32], [7.77, 3.88, 21.26], [1.97, 5.82, 21.31], [1.97, 3.93, 23.35], [0.05, 5.83, 23.26], [1.96, 5.87, 23.18], [0.04, 3.91, 25.07], [1.95, 5.99, 25.49], [3.89, 11.68, 7.21], [1.96, 9.74, 7.41], [0.01, 7.79, 9.12], [3.89, 9.74, 9.16], [1.95, 11.69, 9.16], [1.95, 9.74, 11.14], [7.79, 7.79, 11.13], [0.0, 9.74, 13.07], [1.95, 7.79, 13.07], [0.0, 7.79, 13.09], [1.95, 9.74, 14.86], [0.0, 7.79, 15.05], [1.95, 9.74, 17.34], [0.0, 7.79, 17.53], [1.95, 9.74, 19.3], [1.95, 11.69, 19.32], [3.9, 9.74, 19.32], [7.77, 7.83, 21.29], [1.9, 9.69, 21.25], [1.92, 7.77, 23.25], [7.77, 9.74, 23.35], [1.92, 9.78, 23.28], [0.04, 7.77, 25.12], [2.08, 9.74, 25.11], [7.79, 3.89, 7.21], [5.85, 1.95, 7.41], [3.9, 0.0, 9.12], [7.79, 1.95, 9.16], [5.84, 3.89, 9.16], [5.85, 1.95, 11.14], [3.89, 11.69, 11.13], [3.9, 1.95, 13.07], [5.84, 0.0, 13.07], [3.9, 0.0, 13.09], [5.84, 1.95, 14.86], [3.9, 0.0, 15.05], [5.84, 1.95, 17.34], [3.9, 0.0, 17.53], [5.84, 1.95, 19.3], [5.84, 3.9, 19.32], [7.79, 1.95, 19.32], [3.88, 0.03, 21.28], [5.81, 1.9, 21.23], [5.83, 11.68, 23.24], [3.89, 1.94, 23.26], [5.85, 1.99, 23.25], [3.81, 0.06, 25.08], [5.93, 2.02, 25.12], [7.79, 7.79, 7.21], [5.85, 5.85, 7.41], [3.9, 3.9, 9.12], [7.79, 5.84, 9.16], [5.84, 7.79, 9.16], [5.85, 5.85, 11.14], [3.89, 3.89, 11.13], [3.9, 5.84, 13.07], [5.84, 3.9, 13.07], [3.9, 3.9, 13.09], [5.84, 5.84, 14.86], [3.9, 3.9, 15.05], [5.84, 5.84, 17.34], [3.9, 3.9, 17.53], [5.84, 5.84, 19.3], [5.84, 7.79, 19.32], [7.79, 5.84, 19.32], [3.92, 3.87, 21.26], [5.86, 5.9, 21.26], [5.81, 3.88, 23.07], [3.89, 5.88, 23.29], [5.86, 5.86, 23.3], [4.0, 3.91, 25.01], [5.94, 5.57, 25.09], [7.79, 11.68, 7.21], [5.85, 9.74, 7.41], [3.9, 7.79, 9.12], [7.79, 9.74, 9.16], [5.84, 11.69, 9.16], [5.85, 9.74, 11.14], [3.89, 7.79, 11.13], [3.9, 9.74, 13.07], [5.84, 7.79, 13.07], [3.9, 7.79, 13.09], [5.84, 9.74, 14.86], [3.9, 7.79, 15.05], [5.84, 9.74, 17.34], [3.9, 7.79, 17.53], [5.84, 9.74, 19.3], [5.84, 11.69, 19.32], [7.79, 9.74, 19.32], [3.91, 7.82, 21.27], [5.89, 9.7, 21.31], [5.87, 7.8, 23.38], [3.91, 9.72, 23.15], [5.8, 9.78, 23.27], [3.84, 7.87, 25.01], [5.64, 9.88, 25.33], [4.43, 1.82, 47.99], [4.2, 10.85, 48.79], [0.13, 2.18, 46.38], [2.76, 3.21, 46.26], [4.07, 2.13, 43.99], [4.09, 10.96, 43.99], [5.37, 9.92, 41.69], [2.79, 3.17, 41.69], [4.07, 2.13, 39.38], [4.09, 10.96, 39.38], [0.17, 2.13, 37.07], [2.79, 3.17, 37.07], [4.07, 2.13, 34.77], [4.09, 10.96, 34.77], [0.17, 2.13, 32.46], [2.79, 3.17, 32.46], [4.1, 2.0, 30.26], [4.25, 10.88, 29.97], [0.47, 1.77, 28.65], [2.82, 3.05, 27.97], [7.03, 5.71, 47.99], [6.79, 3.06, 48.79], [2.73, 6.08, 46.38], [5.36, 7.1, 46.26], [6.67, 6.02, 43.99], [6.69, 3.17, 43.99], [0.17, 2.13, 41.69], [5.39, 7.06, 41.69], [6.67, 6.02, 39.38], [6.69, 3.17, 39.38], [2.77, 6.02, 37.07], [5.39, 7.06, 37.07], [6.67, 6.02, 34.77], [6.69, 3.17, 34.77], [2.77, 6.02, 32.46], [5.39, 7.06, 32.46], [6.65, 6.16, 30.14], [6.61, 3.27, 30.24], [2.56, 5.88, 27.63], [5.33, 6.97, 27.84], [1.83, 9.61, 47.99], [1.6, 6.96, 48.79], [5.33, 9.97, 46.38], [0.16, 11.0, 46.26], [1.47, 9.92, 43.99], [1.5, 7.06, 43.99], [2.77, 6.02, 41.69], [0.2, 10.96, 41.69], [1.47, 9.92, 39.38], [1.5, 7.06, 39.38], [5.37, 9.92, 37.07], [0.2, 10.96, 37.07], [1.47, 9.92, 34.77], [1.5, 7.06, 34.77], [5.37, 9.92, 32.46], [0.2, 10.96, 32.46], [1.67, 9.79, 30.34], [1.54, 6.97, 30.04], [5.66, 9.74, 27.64], [0.43, 10.8, 28.02]], "relaxed_positions_A": [[3.89, 3.89, 7.21], [1.96, 1.95, 7.41], [0.01, 0.0, 9.12], [3.89, 1.95, 9.16], [1.95, 3.89, 9.16], [1.95, 1.95, 11.14], [7.79, 11.69, 11.13], [0.0, 1.95, 13.07], [1.95, 0.0, 13.07], [0.0, 0.0, 13.09], [1.95, 1.95, 14.86], [0.0, 0.0, 15.05], [1.95, 1.95, 17.34], [0.0, 0.0, 17.53], [1.95, 1.95, 19.3], [1.95, 3.9, 19.32], [3.9, 1.95, 19.32], [7.8, 0.03, 21.26], [1.97, 2.0, 21.25], [1.94, 11.68, 23.15], [7.78, 1.98, 23.12], [1.94, 1.96, 23.28], [7.75, 0.06, 24.98], [1.81, 1.83, 25.11], [3.89, 7.79, 7.21], [1.96, 5.85, 7.41], [0.01, 3.9, 9.12], [3.89, 5.84, 9.16], [1.95, 7.79, 9.16], [1.95, 5.85, 11.14], [7.79, 3.89, 11.13], [0.0, 5.84, 13.07], [1.95, 3.9, 13.07], [0.0, 3.9, 13.09], [1.95, 5.84, 14.86], [0.0, 3.9, 15.05], [1.95, 5.84, 17.34], [0.0, 3.9, 17.53], [1.95, 5.84, 19.3], [1.95, 7.79, 19.32], [3.9, 5.84, 19.32], [7.76, 3.87, 21.26], [1.97, 5.82, 21.31], [1.98, 3.94, 23.36], [0.05, 5.83, 23.27], [1.97, 5.86, 23.17], [0.04, 3.9, 25.07], [1.95, 6.0, 25.55], [3.89, 11.68, 7.21], [1.96, 9.74, 7.41], [0.01, 7.79, 9.12], [3.89, 9.74, 9.16], [1.95, 11.69, 9.16], [1.95, 9.74, 11.14], [7.79, 7.79, 11.13], [0.0, 9.74, 13.07], [1.95, 7.79, 13.07], [0.0, 7.79, 13.09], [1.95, 9.74, 14.86], [0.0, 7.79, 15.05], [1.95, 9.74, 17.34], [0.0, 7.79, 17.53], [1.95, 9.74, 19.3], [1.95, 11.69, 19.32], [3.9, 9.74, 19.32], [7.78, 7.82, 21.29], [1.91, 9.7, 21.25], [1.92, 7.77, 23.25], [7.76, 9.74, 23.35], [1.92, 9.77, 23.28], [0.04, 7.76, 25.11], [2.06, 9.72, 25.12], [7.79, 3.89, 7.21], [5.85, 1.95, 7.41], [3.9, 0.0, 9.12], [7.79, 1.95, 9.16], [5.84, 3.89, 9.16], [5.85, 1.95, 11.14], [3.89, 11.69, 11.13], [3.9, 1.95, 13.07], [5.84, 0.0, 13.07], [3.9, 0.0, 13.09], [5.84, 1.95, 14.86], [3.9, 0.0, 15.05], [5.84, 1.95, 17.34], [3.9, 0.0, 17.53], [5.84, 1.95, 19.3], [5.84, 3.9, 19.32], [7.79, 1.95, 19.32], [3.88, 0.03, 21.28], [5.81, 1.9, 21.24], [5.83, 11.68, 23.24], [3.89, 1.94, 23.26], [5.86, 1.98, 23.26], [3.82, 0.04, 25.06], [5.92, 2.02, 25.13], [7.79, 7.79, 7.21], [5.85, 5.85, 7.41], [3.9, 3.9, 9.12], [7.79, 5.84, 9.16], [5.84, 7.79, 9.16], [5.85, 5.85, 11.14], [3.89, 3.89, 11.13], [3.9, 5.84, 13.07], [5.84, 3.9, 13.07], [3.9, 3.9, 13.09], [5.84, 5.84, 14.86], [3.9, 3.9, 15.05], [5.84, 5.84, 17.34], [3.9, 3.9, 17.53], [5.84, 5.84, 19.3], [5.84, 7.79, 19.32], [7.79, 5.84, 19.32], [3.92, 3.86, 21.26], [5.85, 5.91, 21.26], [5.81, 3.89, 23.08], [3.89, 5.89, 23.3], [5.87, 5.85, 23.3], [4.0, 3.9, 25.02], [5.93, 5.59, 25.1], [7.79, 11.68, 7.21], [5.85, 9.74, 7.41], [3.9, 7.79, 9.12], [7.79, 9.74, 9.16], [5.84, 11.69, 9.16], [5.85, 9.74, 11.14], [3.89, 7.79, 11.13], [3.9, 9.74, 13.07], [5.84, 7.79, 13.07], [3.9, 7.79, 13.09], [5.84, 9.74, 14.86], [3.9, 7.79, 15.05], [5.84, 9.74, 17.34], [3.9, 7.79, 17.53], [5.84, 9.74, 19.3], [5.84, 11.69, 19.32], [7.79, 9.74, 19.32], [3.91, 7.82, 21.27], [5.88, 9.7, 21.32], [5.87, 7.81, 23.38], [3.91, 9.72, 23.17], [5.81, 9.77, 23.25], [3.84, 7.87, 25.01], [5.65, 9.88, 25.37], [4.43, 1.82, 48.05], [4.2, 10.86, 48.85], [0.13, 2.18, 46.44], [2.76, 3.21, 46.31], [4.07, 2.13, 44.05], [4.1, 10.96, 44.05], [5.37, 9.92, 41.75], [2.8, 3.17, 41.75], [4.07, 2.13, 39.44], [4.1, 10.96, 39.44], [0.18, 2.13, 37.13], [2.8, 3.17, 37.13], [4.07, 2.13, 34.83], [4.1, 10.96, 34.83], [0.18, 2.13, 32.52], [2.8, 3.17, 32.52], [4.08, 1.99, 30.3], [4.26, 10.87, 30.05], [0.5, 1.81, 28.67], [2.85, 3.08, 28.02], [7.03, 5.71, 48.05], [6.8, 3.07, 48.85], [2.73, 6.08, 46.44], [5.36, 7.11, 46.31], [6.67, 6.03, 44.05], [6.69, 3.17, 44.05], [0.18, 2.13, 41.75], [5.39, 7.07, 41.75], [6.67, 6.03, 39.44], [6.69, 3.17, 39.44], [2.77, 6.03, 37.13], [5.39, 7.07, 37.13], [6.67, 6.03, 34.83], [6.69, 3.17, 34.83], [2.77, 6.03, 32.52], [5.39, 7.07, 32.52], [6.64, 6.14, 30.2], [6.61, 3.25, 30.3], [2.55, 5.9, 27.66], [5.3, 6.98, 27.92], [1.84, 9.61, 48.05], [1.6, 6.96, 48.85], [5.33, 9.98, 46.44], [0.17, 11.0, 46.31], [1.47, 9.92, 44.05], [1.5, 7.07, 44.05], [2.77, 6.03, 41.75], [0.2, 10.96, 41.75], [1.47, 9.92, 39.44], [1.5, 7.07, 39.44], [5.37, 9.92, 37.13], [0.2, 10.96, 37.13], [1.47, 9.92, 34.83], [1.5, 7.07, 34.83], [5.37, 9.92, 32.52], [0.2, 10.96, 32.52], [1.67, 9.81, 30.39], [1.53, 6.99, 30.12], [5.7, 9.74, 27.64], [0.46, 10.83, 28.06]], "largest_force_eV_per_A": 0.066}, "run_times": ["structure search with the learned potential PET-MAD and D3 (204 atoms): 269 s on 16 vCPUs (Intel Xeon).", "r²SCAN+rVV10 potentials and edges of a bulk crystal in our DFT code, 2 runs (2 to 12 atoms): 4 to 9 s each on 16 vCPUs (AMD EPYC).", "HSE06 band edges of a bulk crystal in our DFT code, 2 runs (2 to 12 atoms): 9 to 14 s each on 16 vCPUs (AMD EPYC).", "r²SCAN+rVV10 relaxation of a slab in our DFT code, 3 runs (60 to 204 atoms): 43 to 1,413 s each on 16 vCPUs (AMD EPYC, Intel Xeon).", "r²SCAN+rVV10 single point of a slab in our DFT code, 3 runs (60 to 204 atoms): 95 to 781 s each on 16 vCPUs (AMD EPYC, Intel Xeon)."]}